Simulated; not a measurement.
{"film": "Al3Ta", "about": "The clean faces of a conductor for atomic layer deposition.", "method": "Plane-wave PAW DFT, with no Hubbard U or spin–orbit coupling. rev-vdW-DF2 made the structures, and the other functionals are single points on those. Each energy had a search for lower electronic states, and is extrapolated to no smearing. optB88-vdW is close kin to rev-vdW-DF2, so their agreement shows little, and RPBE has no dispersion, which leaves layered and molecular crystals strained or unbound. Each slab is at least 12 Å thick, with the same ending on both sides and its middle held, and was shaken and relaxed in the face's smallest cell, so no larger reconstruction was searched. optB88-vdW and RPBE have spin on a slab only where rev-vdW-DF2 found a moment. Only up to nine faces with the smallest cells were tried, and none whose two sides can't be alike. Surface energies are at the middle of the range of chemical potentials, whose limits are where the film lies beside its neighbours among the solids that were calculated, by each functional's static energies. The indices are those of a cell with sides of 3.846, 3.846 and 8.550 Å.", "lab_check": "These surface energies and work functions haven't been checked against measurements.", "crystal_in_rev-vdW-DF2": {"space_group": "I4/mmm (139)", "cell_of_the_indices": {"a_Å": 3.846, "b_Å": 3.846, "c_Å": 8.55, "alpha": 90.0, "beta": 90.0, "gamma": 90.0}}, "Al-poor_and_rich_neighbours": {"rev-vdW-DF2": ["Ta2Al", "Al"], "r²SCAN+rVV10": ["Ta2Al", "Al"], "optB88-vdW": ["Ta2Al", "Al"], "RPBE": ["Ta2Al", "Al"]}, "faces": [{"face": "(110), ending 2", "outer_planes_as_cut_with_their_depths_in_Å": "Al2 0.0; AlTa 1.4; Al2 2.7; AlTa 4.1", "cell_in_Å²": 23.3, "surface_energy_in_J/m²": {"rev-vdW-DF2": 1.38, "r²SCAN+rVV10": 1.55, "optB88-vdW": 1.25, "RPBE": 1.13}, "rev-vdW-DF2_at_the_Al-poor_and_rich_limits": [1.51, 1.25], "work_function_in_eV": {"rev-vdW-DF2": 4.02, "r²SCAN+rVV10": 3.97, "optB88-vdW": 4.02, "RPBE": 3.79}, "largest_move_in_rev-vdW-DF2_in_Å": 0.21}, {"face": "(101), ending 4", "outer_planes_as_cut_with_their_depths_in_Å": "Al 0.0; Al 0.9; Al 1.8; Ta 2.6", "cell_in_Å²": 18.0, "surface_energy_in_J/m²": {"rev-vdW-DF2": 1.74, "r²SCAN+rVV10": 2.0, "optB88-vdW": 1.61, "RPBE": 1.52}, "rev-vdW-DF2_at_the_Al-poor_and_rich_limits": [1.99, 1.5], "work_function_in_eV": {"rev-vdW-DF2": 4.75, "r²SCAN+rVV10": 4.76, "optB88-vdW": 4.76, "RPBE": 4.53}, "largest_move_in_rev-vdW-DF2_in_Å": 0.22}, {"face": "(103), ending 4", "outer_planes_as_cut_with_their_depths_in_Å": "Al 0.0; Al 0.6; Al 1.1; Ta 1.7", "cell_in_Å²": 27.6, "surface_energy_in_J/m²": {"rev-vdW-DF2": 1.76, "r²SCAN+rVV10": 1.98, "optB88-vdW": 1.63, "RPBE": 1.53}, "rev-vdW-DF2_at_the_Al-poor_and_rich_limits": [1.92, 1.6], "work_function_in_eV": {"rev-vdW-DF2": 4.01, "r²SCAN+rVV10": 3.97, "optB88-vdW": 4.03, "RPBE": 3.78}, "largest_move_in_rev-vdW-DF2_in_Å": 0.27, "magnetic_in": ["r²SCAN+rVV10"]}, {"face": "(001), ending 2", "outer_planes_as_cut_with_their_depths_in_Å": "Al2 0.0; AlTa 2.1; Al2 4.3; AlTa 6.4", "cell_in_Å²": 14.8, "surface_energy_in_J/m²": {"rev-vdW-DF2": 1.77, "r²SCAN+rVV10": 2.02, "optB88-vdW": 1.66, "RPBE": 1.57}, "rev-vdW-DF2_at_the_Al-poor_and_rich_limits": [1.97, 1.58], "work_function_in_eV": {"rev-vdW-DF2": 4.4, "r²SCAN+rVV10": 4.33, "optB88-vdW": 4.41, "RPBE": 4.17}, "largest_move_in_rev-vdW-DF2_in_Å": 0.03}, {"face": "(211), ending 4", "outer_planes_as_cut_with_their_depths_in_Å": "Al 0.0; Al 0.4; Al 0.8; Ta 1.3", "cell_in_Å²": 37.5, "surface_energy_in_J/m²": {"rev-vdW-DF2": 1.77, "r²SCAN+rVV10": 2.0, "optB88-vdW": 1.64, "RPBE": 1.53}, "rev-vdW-DF2_at_the_Al-poor_and_rich_limits": [1.89, 1.66], "work_function_in_eV": {"rev-vdW-DF2": 4.34, "r²SCAN+rVV10": 4.28, "optB88-vdW": 4.35, "RPBE": 4.1}, "largest_move_in_rev-vdW-DF2_in_Å": 0.18}, {"face": "(112)", "outer_planes_as_cut_with_their_depths_in_Å": "Al3Ta 0.0; Al3Ta 2.3; Al3Ta 4.6; Al3Ta 6.9", "cell_in_Å²": 27.6, "surface_energy_in_J/m²": {"rev-vdW-DF2": 1.81, "r²SCAN+rVV10": 2.01, "optB88-vdW": 1.68, "RPBE": 1.49}, "work_function_in_eV": {"rev-vdW-DF2": 4.52, "r²SCAN+rVV10": 4.43, "optB88-vdW": 4.51, "RPBE": 4.24}, "largest_move_in_rev-vdW-DF2_in_Å": 0.29}, {"face": "(213), ending 1", "outer_planes_as_cut_with_their_depths_in_Å": "Al 0.0; Al 0.4; Ta 0.7; Al 1.1", "cell_in_Å²": 42.9, "surface_energy_in_J/m²": {"rev-vdW-DF2": 1.91, "r²SCAN+rVV10": 2.14, "optB88-vdW": 1.78, "RPBE": 1.64}, "rev-vdW-DF2_at_the_Al-poor_and_rich_limits": [1.95, 1.88], "work_function_in_eV": {"rev-vdW-DF2": 4.35, "r²SCAN+rVV10": 4.28, "optB88-vdW": 4.35, "RPBE": 4.09}, "largest_move_in_rev-vdW-DF2_in_Å": 0.31, "magnetic_in": ["r²SCAN+rVV10"]}, {"face": "(213), ending 4", "outer_planes_as_cut_with_their_depths_in_Å": "Al 0.0; Al 0.4; Al 0.7; Ta 1.1", "cell_in_Å²": 42.9, "surface_energy_in_J/m²": {"rev-vdW-DF2": 1.92, "r²SCAN+rVV10": 2.16, "optB88-vdW": 1.79, "RPBE": 1.65}, "rev-vdW-DF2_at_the_Al-poor_and_rich_limits": [2.02, 1.82], "work_function_in_eV": {"rev-vdW-DF2": 4.47, "r²SCAN+rVV10": 4.4, "optB88-vdW": 4.47, "RPBE": 4.22}, "largest_move_in_rev-vdW-DF2_in_Å": 0.26}, {"face": "(101), ending 1", "outer_planes_as_cut_with_their_depths_in_Å": "Al 0.0; Al 0.9; Ta 1.8; Al 2.6", "cell_in_Å²": 18.0, "surface_energy_in_J/m²": {"rev-vdW-DF2": 1.97, "r²SCAN+rVV10": 2.19, "optB88-vdW": 1.84, "RPBE": 1.73}, "rev-vdW-DF2_at_the_Al-poor_and_rich_limits": [2.05, 1.89], "work_function_in_eV": {"rev-vdW-DF2": 3.98, "r²SCAN+rVV10": 3.9, "optB88-vdW": 4.0, "RPBE": 3.75}, "largest_move_in_rev-vdW-DF2_in_Å": 0.2, "magnetic_in": ["r²SCAN+rVV10"]}, {"face": "(103), ending 1", "outer_planes_as_cut_with_their_depths_in_Å": "Al 0.0; Al 0.6; Ta 1.1; Al 1.7", "cell_in_Å²": 27.6, "surface_energy_in_J/m²": {"rev-vdW-DF2": 2.1, "r²SCAN+rVV10": 2.38, "optB88-vdW": 1.95, "RPBE": 1.84}, "rev-vdW-DF2_at_the_Al-poor_and_rich_limits": [2.15, 2.04], "work_function_in_eV": {"rev-vdW-DF2": 4.5, "r²SCAN+rVV10": 4.47, "optB88-vdW": 4.51, "RPBE": 4.27}, "largest_move_in_rev-vdW-DF2_in_Å": 0.25}, {"face": "(100)", "outer_planes_as_cut_with_their_depths_in_Å": "Al3Ta 0.0; Al3Ta 1.9; Al3Ta 3.8; Al3Ta 5.8", "cell_in_Å²": 32.9, "surface_energy_in_J/m²": {"rev-vdW-DF2": 2.11, "r²SCAN+rVV10": 2.34, "optB88-vdW": 1.99, "RPBE": 1.82}, "work_function_in_eV": {"rev-vdW-DF2": 4.53, "r²SCAN+rVV10": 4.45, "optB88-vdW": 4.53, "RPBE": 4.25}, "largest_move_in_rev-vdW-DF2_in_Å": 0.13}, {"face": "(213), ending 2", "outer_planes_as_cut_with_their_depths_in_Å": "Al 0.0; Ta 0.4; Al 0.7; Al 1.1", "cell_in_Å²": 42.9, "surface_energy_in_J/m²": {"rev-vdW-DF2": 2.17, "r²SCAN+rVV10": 2.42, "optB88-vdW": 2.04, "RPBE": 1.86}, "rev-vdW-DF2_at_the_Al-poor_and_rich_limits": [2.14, 2.21], "work_function_in_eV": {"rev-vdW-DF2": 4.44, "r²SCAN+rVV10": 4.38, "optB88-vdW": 4.45, "RPBE": 4.18}, "largest_move_in_rev-vdW-DF2_in_Å": 0.27}, {"face": "(211), ending 1", "outer_planes_as_cut_with_their_depths_in_Å": "Al 0.0; Al 0.4; Ta 0.8; Al 1.3", "cell_in_Å²": 37.5, "surface_energy_in_J/m²": {"rev-vdW-DF2": 2.21, "r²SCAN+rVV10": 2.49, "optB88-vdW": 2.07, "RPBE": 1.95}, "rev-vdW-DF2_at_the_Al-poor_and_rich_limits": [2.25, 2.17], "work_function_in_eV": {"rev-vdW-DF2": 4.62, "r²SCAN+rVV10": 4.59, "optB88-vdW": 4.63, "RPBE": 4.37}, "largest_move_in_rev-vdW-DF2_in_Å": 0.15}, {"face": "(211), ending 2", "outer_planes_as_cut_with_their_depths_in_Å": "Al 0.0; Ta 0.4; Al 0.8; Al 1.3", "cell_in_Å²": 37.5, "surface_energy_in_J/m²": {"rev-vdW-DF2": 2.3, "r²SCAN+rVV10": 2.54, "optB88-vdW": 2.16, "RPBE": 1.99}, "rev-vdW-DF2_at_the_Al-poor_and_rich_limits": [2.26, 2.34], "work_function_in_eV": {"rev-vdW-DF2": 4.12, "r²SCAN+rVV10": 4.01, "optB88-vdW": 4.13, "RPBE": 3.82}, "largest_move_in_rev-vdW-DF2_in_Å": 0.2}, {"face": "(102)", "outer_planes_as_cut_with_their_depths_in_Å": "Al3Ta 0.0; Al3Ta 1.4; Al3Ta 2.9; Al3Ta 4.3", "cell_in_Å²": 44.2, "surface_energy_in_J/m²": {"rev-vdW-DF2": 2.34, "r²SCAN+rVV10": 2.61, "optB88-vdW": 2.2, "RPBE": 2.05}, "work_function_in_eV": {"rev-vdW-DF2": 4.36, "r²SCAN+rVV10": 4.28, "optB88-vdW": 4.37, "RPBE": 4.07}, "largest_move_in_rev-vdW-DF2_in_Å": 0.24, "magnetic_in": ["r²SCAN+rVV10"]}, {"face": "(101), ending 2", "outer_planes_as_cut_with_their_depths_in_Å": "Al 0.0; Ta 0.9; Al 1.8; Al 2.6", "cell_in_Å²": 18.0, "surface_energy_in_J/m²": {"rev-vdW-DF2": 2.51, "r²SCAN+rVV10": 2.79, "optB88-vdW": 2.37, "RPBE": 2.22}, "rev-vdW-DF2_at_the_Al-poor_and_rich_limits": [2.43, 2.59], "work_function_in_eV": {"rev-vdW-DF2": 4.64, "r²SCAN+rVV10": 4.57, "optB88-vdW": 4.65, "RPBE": 4.37}, "largest_move_in_rev-vdW-DF2_in_Å": 0.12, "magnetic_in": ["r²SCAN+rVV10"]}, {"face": "(001), ending 1", "outer_planes_as_cut_with_their_depths_in_Å": "AlTa 0.0; Al2 2.1; AlTa 4.3; Al2 6.4", "cell_in_Å²": 14.8, "surface_energy_in_J/m²": {"rev-vdW-DF2": 2.52, "r²SCAN+rVV10": 2.84, "optB88-vdW": 2.36, "RPBE": 2.17}, "rev-vdW-DF2_at_the_Al-poor_and_rich_limits": [2.33, 2.72], "work_function_in_eV": {"rev-vdW-DF2": 4.6, "r²SCAN+rVV10": 4.52, "optB88-vdW": 4.6, "RPBE": 4.29}, "largest_move_in_rev-vdW-DF2_in_Å": 0.35}, {"face": "(213), ending 3", "outer_planes_as_cut_with_their_depths_in_Å": "Ta 0.0; Al 0.4; Al 0.7; Al 1.1", "cell_in_Å²": 42.9, "surface_energy_in_J/m²": {"rev-vdW-DF2": 2.65, "r²SCAN+rVV10": 2.92, "optB88-vdW": 2.5, "RPBE": 2.31}, "rev-vdW-DF2_at_the_Al-poor_and_rich_limits": [2.54, 2.75], "work_function_in_eV": {"rev-vdW-DF2": 4.12, "r²SCAN+rVV10": 3.96, "optB88-vdW": 4.12, "RPBE": 3.8}, "largest_move_in_rev-vdW-DF2_in_Å": 0.26}, {"face": "(103), ending 2", "outer_planes_as_cut_with_their_depths_in_Å": "Al 0.0; Ta 0.6; Al 1.1; Al 1.7", "cell_in_Å²": 27.6, "surface_energy_in_J/m²": {"rev-vdW-DF2": 2.71, "r²SCAN+rVV10": 3.0, "optB88-vdW": 2.57, "RPBE": 2.41}, "rev-vdW-DF2_at_the_Al-poor_and_rich_limits": [2.66, 2.77], "work_function_in_eV": {"rev-vdW-DF2": 4.54, "r²SCAN+rVV10": 4.5, "optB88-vdW": 4.56, "RPBE": 4.24}, "largest_move_in_rev-vdW-DF2_in_Å": 0.16, "magnetic_in": ["r²SCAN+rVV10"]}, {"face": "(211), ending 3", "outer_planes_as_cut_with_their_depths_in_Å": "Ta 0.0; Al 0.4; Al 0.8; Al 1.3", "cell_in_Å²": 37.5, "surface_energy_in_J/m²": {"rev-vdW-DF2": 2.72, "r²SCAN+rVV10": 3.0, "optB88-vdW": 2.58, "RPBE": 2.39}, "rev-vdW-DF2_at_the_Al-poor_and_rich_limits": [2.6, 2.84], "work_function_in_eV": {"rev-vdW-DF2": 3.98, "r²SCAN+rVV10": 3.87, "optB88-vdW": 3.99, "RPBE": 3.63}, "largest_move_in_rev-vdW-DF2_in_Å": 0.22, "magnetic_in": ["r²SCAN+rVV10"]}, {"face": "(110), ending 1", "outer_planes_as_cut_with_their_depths_in_Å": "AlTa 0.0; Al2 1.4; AlTa 2.7; Al2 4.1", "cell_in_Å²": 23.3, "surface_energy_in_J/m²": {"rev-vdW-DF2": 2.77, "r²SCAN+rVV10": 3.07, "optB88-vdW": 2.62, "RPBE": 2.45}, "rev-vdW-DF2_at_the_Al-poor_and_rich_limits": [2.65, 2.9], "work_function_in_eV": {"rev-vdW-DF2": 4.49, "r²SCAN+rVV10": 4.36, "optB88-vdW": 4.5, "RPBE": 4.14}, "largest_move_in_rev-vdW-DF2_in_Å": 0.14}, {"face": "(103), ending 3", "outer_planes_as_cut_with_their_depths_in_Å": "Ta 0.0; Al 0.6; Al 1.1; Al 1.7", "cell_in_Å²": 27.6, "surface_energy_in_J/m²": {"rev-vdW-DF2": 3.01, "r²SCAN+rVV10": 3.3, "optB88-vdW": 2.85, "RPBE": 2.67}, "rev-vdW-DF2_at_the_Al-poor_and_rich_limits": [2.85, 3.17], "work_function_in_eV": {"rev-vdW-DF2": 4.05, "r²SCAN+rVV10": 3.83, "optB88-vdW": 4.05, "RPBE": 3.68}, "largest_move_in_rev-vdW-DF2_in_Å": 0.39, "largest_moment_in_rev-vdW-DF2_in_μB": 0.37, "magnetic_in": ["rev-vdW-DF2", "r²SCAN+rVV10", "optB88-vdW", "RPBE"]}, {"face": "(101), ending 3", "outer_planes_as_cut_with_their_depths_in_Å": "Ta 0.0; Al 0.9; Al 1.8; Al 2.6", "cell_in_Å²": 18.0, "surface_energy_in_J/m²": {"rev-vdW-DF2": 3.59, "r²SCAN+rVV10": 3.88, "optB88-vdW": 3.43, "RPBE": 3.22}, "rev-vdW-DF2_at_the_Al-poor_and_rich_limits": [3.35, 3.83], "work_function_in_eV": {"rev-vdW-DF2": 3.69, "r²SCAN+rVV10": 3.47, "optB88-vdW": 3.69, "RPBE": 3.24}, "largest_move_in_rev-vdW-DF2_in_Å": 0.17, "magnetic_in": ["r²SCAN+rVV10"]}], "lowest": {"rev-vdW-DF2": "(110), ending 2", "r²SCAN+rVV10": "(110), ending 2", "optB88-vdW": "(110), ending 2", "RPBE": "(110), ending 2"}, "lowest_slab_in_rev-vdW-DF2": {"cell": {"a_Å": 5.067, "b_Å": 5.439, "c_Å": 27.0, "alpha": 90.0, "beta": 90.0, "gamma": 122.463}, "fractional_positions": "Al 0.4997 0.5001 0.2260; Al 0.4996 0.0001 0.2260; Ta 0.9997 0.5002 0.2726; Al 0.9996 0.0002 0.2648; Al 0.5000 0.0002 0.3237; Al 0.5000 0.5001 0.3237; Ta 0.0001 0.0001 0.3731; Al 0.0003 0.5002 0.3731; Al 0.5000 0.5000 0.4237; Al 0.5000 0.0000 0.4237; Ta 0.0000 0.5000 0.4740; Al 0.0000 0.0000 0.4740; Al 0.5000 0.0000 0.5244; Al 0.5000 0.5000 0.5244; Ta 0.0000 0.9999 0.5750; Al 0.0005 0.5001 0.5750; Al 0.5001 0.5000 0.6244; Al 0.5001 0.0001 0.6244; Ta 0.0003 0.5002 0.6754; Al 0.0002 0.0002 0.6833; Al 0.5002 0.0001 0.7221; Al 0.5004 0.5002 0.7221"}, "run_times": ["rev-vdW-DF2 relaxation of a slab, 23 runs (14 to 40 atoms): 13 to 61 s each on 16 vCPUs (AMD EPYC).", "rev-vdW-DF2 single point, with a search for lower electronic states, 23 runs (14 to 40 atoms): 31 to 168 s each on 16 vCPUs (AMD EPYC).", "r²SCAN+rVV10 single point, with a search for lower electronic states, 23 runs (14 to 40 atoms): 63 to 407 s each on 16 vCPUs (AMD EPYC).", "optB88-vdW single point, with a search for lower electronic states, 23 runs (14 to 40 atoms): 8 to 118 s each on 16 vCPUs (AMD EPYC).", "RPBE single point, with a search for lower electronic states, 23 runs (14 to 40 atoms): 7 to 54 s each on 16 vCPUs (AMD EPYC)."]}